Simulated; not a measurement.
{"series": "Pairs of a vacancy of B with a defect on a site of B in zinc-blende BN, at the charge -2", "what_changes": "the partner", "about": "These values are gathered from the members' own records, and the series may have further members that aren't given here. A pair of members is compared in the methods that have both. The methods disagree on it if two put it in opposite orders, each by more than any stated margin, and it's otherwise too close to tell if one is within that margin. Signs are counted likewise. A percentage is null where the mean size is within the margin. Agreement between methods doesn't show that they're right.", "quantities": [{"quantity": "the relaxation volume with the Fermi level tied to the valence band's edge, in Å³", "methods_and_checks": ["Plane-wave PAW DFT, from supercells' stresses, with each method on its own lattice. Against measurements, and as a share of their mean size, HSE06 missed the volumes of 12 dopants in Si, Ge, GaAs and diamond by 20% on average, the pressure shifts of 16 levels in Si, Ge, GaAs and InP by 19%, and the traceless dipoles of 6 defects in Si and diamond by 26%, with every clear sign right. Most of those levels' shifts are largely the band's own. No other host was checked, and so no oxide or nitride."], "members": [{"member": "Be on a site of B", "note": "In the search this pair lay above its separated parts at every Fermi level, so it isn't bound, and would last only while they can't move.", "HSE06": 4.8, "DD-r²SCAN": 4.9, "r²SCAN": 4.8}, {"member": "C on a site of B", "HSE06": 1.3, "DD-r²SCAN": 1.3, "r²SCAN": 1.4}, {"member": "Si on a site of B", "HSE06": 9.1, "DD-r²SCAN": 9.1, "r²SCAN": 9.2}], "agreement": {"margin": 0.7, "all methods": {"on_each_member's_sign": {"agree": 3, "disagree": 0}, "on_each_pair's_order": {"agree": 3, "disagree": 0}}, "DD-r²SCAN against HSE06": {"on_each_member's_sign": {"agree": 3, "disagree": 0}, "on_each_pair's_order": {"agree": 3, "disagree": 0}, "mean_difference": 0.0333, "mean_absolute_difference_as_percent_of_the_mean_size": 0.7, "mean_absolute_difference_in_changes_between_members_as_percent_of_their_mean_size": 1.3}, "r²SCAN against HSE06": {"on_each_member's_sign": {"agree": 3, "disagree": 0}, "on_each_pair's_order": {"agree": 3, "disagree": 0}, "mean_difference": 0.0667, "mean_absolute_difference_as_percent_of_the_mean_size": 1.3, "mean_absolute_difference_in_changes_between_members_as_percent_of_their_mean_size": 1.3}}}]}